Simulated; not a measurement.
{"series": "Crystals of H and Ti", "what_changes": "the composition, and with it the structure", "about": "These values are gathered from the members' own records, and the series may have further members that aren't given here. A pair of members is compared in the methods that have both. The methods disagree on it if two put it in opposite orders, each by more than any stated margin, and it's otherwise too close to tell if one is within that margin. Signs are counted likewise. A percentage is null where the mean size is within the margin. Agreement between methods doesn't show that they're right.", "quantities": [{"quantity": "the static energy of formation from the elements, in eV an atom", "methods_and_checks": ["Plane-wave PAW DFT, with no Hubbard U or spin–orbit coupling. rev-vdW-DF2 made the structures, and the other functionals are single points on those. Each energy had a search for lower electronic states, and is extrapolated to no smearing. optB88-vdW is close kin to rev-vdW-DF2, so their agreement shows little, and RPBE has no dispersion, which leaves layered and molecular crystals strained or unbound. H is counted from the free molecule. This sort of solid hasn't been checked against measurements here."], "members": [{"member": "TiH2 in I4/mmm (139)", "rev-vdW-DF2": -0.524, "r²SCAN+rVV10": -0.576, "optB88-vdW": -0.526, "RPBE": -0.397}, {"member": "TiH in P4_2/mmc (131)", "rev-vdW-DF2": -0.388, "r²SCAN+rVV10": -0.447, "optB88-vdW": -0.39, "RPBE": -0.305}], "agreement": {"margin": 0.01, "all methods": {"on_each_member's_sign": {"agree": 2, "disagree": 0}, "on_each_pair's_order": {"agree": 1, "disagree": 0}}, "r²SCAN+rVV10 against rev-vdW-DF2": {"on_each_member's_sign": {"agree": 2, "disagree": 0}, "on_each_pair's_order": {"agree": 1, "disagree": 0}, "mean_difference": -0.0555, "mean_absolute_difference_as_percent_of_the_mean_size": 12.2, "mean_absolute_difference_in_changes_between_members_as_percent_of_their_mean_size": 5.1}, "optB88-vdW against rev-vdW-DF2": {"on_each_member's_sign": {"agree": 2, "disagree": 0}, "on_each_pair's_order": {"agree": 1, "disagree": 0}, "mean_difference": -0.002, "mean_absolute_difference_as_percent_of_the_mean_size": 0.4, "mean_absolute_difference_in_changes_between_members_as_percent_of_their_mean_size": 0.0}, "RPBE against rev-vdW-DF2": {"on_each_member's_sign": {"agree": 2, "disagree": 0}, "on_each_pair's_order": {"agree": 1, "disagree": 0}, "mean_difference": 0.105, "mean_absolute_difference_as_percent_of_the_mean_size": 23.0, "mean_absolute_difference_in_changes_between_members_as_percent_of_their_mean_size": 32.4}}}]}